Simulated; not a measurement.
{"series": "Substitutional S at the 1/2⟨111⟩ 71° mixed dislocation in bcc elements", "what_changes": "the host", "about": "These values are gathered from the members' own records, and the series may have further members that aren't given here. A pair of members is compared in the methods that have both. The methods disagree on it if two put it in opposite orders, each by more than any stated margin, and it's otherwise too close to tell if one is within that margin. Signs are counted likewise. A percentage is null where the mean size is within the margin. Agreement between methods doesn't show that they're right.", "quantities": [{"quantity": "the binding energy at the best place found, in eV (positive for attraction)", "methods_and_checks": ["Plane-wave PAW DFT, on periodic arrays of dislocations 1 to 4 nm apart. PBEsol relaxed the structures, or RPBE those of Fe, Co and Ni, and the other methods are single points. This kind of calculation narrowly missed its check against measurements. r²SCAN gave 9 of 13 bindings within a factor of 1.5 (median error 18%), while H in Al, N in Fe, O in Ta and Ag in Al were 36 to 70% too weak. Differences between like cases had 13 of 16 signs right, but a median error of 53%, where 50% was allowed. That covers only the hosts Al, Fe, Ni, Cu, Ag, Ta and W."], "members": [{"member": "Nb", "PBEsol": 1.38, "r²SCAN": 1.4, "RPBE": 1.33}, {"member": "Mo", "PBEsol": 1.82, "r²SCAN": 2.05, "RPBE": 1.81}, {"member": "Ta", "PBEsol": 1.79, "r²SCAN": 1.85, "RPBE": 1.69}, {"member": "W", "PBEsol": 2.15, "r²SCAN": 2.4, "RPBE": 2.07}], "agreement": {"margin": 0.03, "all methods": {"on_each_member's_sign": {"agree": 4, "disagree": 0}, "on_each_pair's_order": {"agree": 5, "disagree": 0, "too_close_to_tell": 1}}, "r²SCAN against PBEsol": {"on_each_member's_sign": {"agree": 4, "disagree": 0}, "on_each_pair's_order": {"agree": 5, "disagree": 0, "too_close_to_tell": 1}, "mean_difference": 0.14, "mean_absolute_difference_as_percent_of_the_mean_size": 7.8, "mean_absolute_difference_in_changes_between_members_as_percent_of_their_mean_size": 36.8}, "RPBE against PBEsol": {"on_each_member's_sign": {"agree": 4, "disagree": 0}, "on_each_pair's_order": {"agree": 5, "disagree": 0, "too_close_to_tell": 1}, "mean_difference": -0.06, "mean_absolute_difference_as_percent_of_the_mean_size": 3.4, "mean_absolute_difference_in_changes_between_members_as_percent_of_their_mean_size": 12.8}}}]}